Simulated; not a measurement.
{"material": "I4₁22 CdAs₂(100) on Fddd RuGa₂(001)", "family": "junctions of semiconductors and insulators", "design": {"substrate": "RuGa2", "film": "CdAs2", "fit": 1}, "method": "One abrupt interface between two stoichiometric slabs in vacuum, at 0 K, with the film strained to the substrate. Indices are on the axes of each space group's standard setting. Each crystal was relaxed beforehand in r²SCAN+rVV10 in VASP. The learned potential PET-MAD ranked its faces and endings, and with D3 chose the arrangement, and but for magnetic metals and some other magnets set the film's thinning and inner displacements and each slab's far face, which DFT holds as they are. r²SCAN+rVV10 in our DFT code (PAW, 480 eV, dipole correction) relaxed up to 6 Å on each side of the interface, and the same atoms of each slab alone, for up to three pairs of endings. The values are those of the pair with the highest work of separation less the cost of its two cuts, which is the potential's less what the bare slabs gain in DFT. Band edges are those of the unstrained bulk crystals in HSE06, plus any spin–orbit shift from r²SCAN in VASP, lined up by the atoms' potentials in each slab's middle, and followed to the interface along any field there.", "check_against_measurements": {"summary": "The valence offsets were compared with published measurements on 103 pairs, whatever face was measured, and the conduction offsets on 40, many of them derived from measured gaps. They were 0.91 and 0.93 eV off (root mean square). Half of the valence offsets were within 0.38 eV, but 19 missed by over 1 eV, and the worst by 3.9 eV. Sorted afterwards, those with a face that is said to be made neutral by a partly filled plane, or with a warning of a field, did no better than predicting no change, and those with a gap of over 6 eV were about 1.2 eV off. The work and the dipole are unchecked. About a fifth of the library was added after this comparison: most of its magnets, ordered alloys and semimetals, every crystal of over 24 atoms, and those with Pr, Nd or a noble gas.", "properties": {"valence offset": {"bar": "missed, with a mean error in a change of 0.92 eV, against a bar of 0.35 and 1.76 for predicting no change", "least_change_taken_as_resolved": "0.95 eV"}, "conduction offset": {"bar": "missed, with a mean error in a change of 0.70 eV, against a bar of 0.35 and 1.42 for predicting no change", "least_change_taken_as_resolved": "0.95 eV"}}}, "known_limit": "Our DFT code often warns that a k-mesh, which is shifted off Γ, lacks the crystal's symmetry. For 107 bulk crystals with that warning, the HSE06 gaps were within 0.1 eV of VASP's. Its effect on the slabs is untested.", "warnings": ["Nothing tests how far the two crystals would react in time, or whether this interface could be grown. Other faces, endings or oxygen contents can give very different values."], "caution": "Some of these results are doubtful; see the notes after them.", "substrate": {"formula": "RuGa2", "space_group": "Fddd", "lattice_lengths_A": [4.714, 8.158, 8.668], "face": "(001)", "cells_in_the_ending": 1, "outer_planes_before_relaxing": "RuGa₂, RuGa₂ at 2.2 Å", "on_the_relaxed_bare_face": "each element's outermost atom lies at a depth of 0.0 Å for Ga and 0.2 Å for Ru", "hse06_gap_eV": 0.59, "r2scan_rvv10_gap_without_spin_orbit_coupling_eV": 0.28, "spin_orbit_coupling_included": true, "bare_ionisation_energy_eV": 4.23, "bare_electron_affinity_eV": 3.64}, "film": {"formula": "CdAs2", "space_group": "I4_122", "lattice_lengths_A": [7.997, 7.997, 4.701], "face": "(100)", "cells_in_the_ending": 1, "outer_planes_before_relaxing": "Cd, As at 0.5 Å, As₂ at 2.0 Å (the cut goes through a plane of Cd₂, and leaves it partly filled, with Cd)", "on_the_relaxed_bare_face": "each element's outermost atom lies at a depth of 0.0 Å for Cd and 0.1 Å for As", "note": "The lattice lengths are the unstrained crystal's, and the bare levels the strained film's.", "hse06_gap_eV": 0.91, "r2scan_rvv10_gap_without_spin_orbit_coupling_eV": 0.6, "spin_orbit_coupling_included": true, "bare_ionisation_energy_eV": 4.52, "bare_electron_affinity_eV": 3.61}, "fit": "1 cell of CdAs₂(100) on 2 of RuGa₂(001), with [001] along [100], in 38.5 Å² and 102 atoms; the film is strained by +2.0% and +0.3% in the plane and −1.5% along its normal", "values": {"valence_offset_eV": -0.84, "conduction_offset_eV": -0.52, "work_of_separation_J_per_m2": 1.52, "shortest_distance_across_A": 2.41, "interface_dipole_eV": -0.55, "alignment": "staggered (type II), with the lower conduction edge in CdAs₂ and the higher valence edge in RuGa₂"}, "standard_errors": {"valence_offset_eV": 0.2, "conduction_offset_eV": 0.2, "interface_dipole_eV": 0.2}, "definitions": {"valence_offset_eV": "The film's valence edge less the substrate's.", "conduction_offset_eV": "The film's conduction edge less the substrate's.", "work_of_separation_J_per_m2": "The energy to part the interface into two relaxed slabs, with the film still strained.", "shortest_distance_across_A": "The shortest distance between an atom of the substrate and one of the film.", "interface_dipole_eV": "How far joining raises the film's levels against the substrate's, from where a common vacuum level puts them.", "standard_errors": "Rough allowances for tied endings, a field in a slab, charge in r²SCAN's bands or a semimetal's gap on the k-mesh. They aren't statistical, and leave out the method's own error."}, "search": ["the learned potential PET-MAD, with D3's dispersion, relaxed 32 placings, and has a work of separation of 1.72 J/m² for this one", "RuGa₂ ends, before relaxing and in one cell of its face, in RuGa₂, RuGa₂ at 2.2 Å", "CdAs₂ ends, before relaxing and in one cell of its face, in Cd, As at 0.5 Å, As₂ at 2.0 Å (the cut goes through a plane of Cd₂, and leaves it partly filled, with Cd)", "CdAs₂ is chiral, and the search may have laid it in either hand"], "other_endings": [], "bonding": "shortest distance across 2.41 Å (As–Ru, the film's atom first); contacts within 1.17 times their covalent radii and 0.7 Å of both atoms' shortest: As–Ru 2.6 per nm² at 2.41 Å, Cd–Ru 2.6 per nm² at 2.63 Å, As–Ga 2.6 per nm² at 2.69 Å", "structure": {"cell_A": [[-2.359, 4.082, 0.0], [-7.063, -4.082, 0.0], [0.0, 0.0, 60.48]], "symbols": "Ru Ga Ga Ru Ga Ga Ru Ga Ga Ru Ga Ga Ru Ga Ga Ru Ga Ga Ru Ga Ga Ru Ga Ga Ru Ga Ga Ru Ga Ga Ru Ga Ga Ru Ga Ga Ru Ga Ga Ru Ga Ga Ru Ga Ga Ru Ga Ga Ru Ga Ga Ru Ga Ga Ru Ga Ga Ru Ga Ga Ru Ga Ga Ru Ga Ga Cd As As As As Cd Cd As As As As Cd Cd As As As As Cd Cd As As As As Cd Cd As As As As Cd Cd As As As As Cd", "substrate_atoms": 66, "positions_from_the_learned_potential_A": [[-3.54, 2.04, 7.16], [-1.14, 0.66, 6.94], [-8.28, -0.66, 6.94], [-4.71, -0.0, 9.3], [-2.36, 1.34, 9.21], [-7.07, -1.34, 9.21], [-2.36, 0.0, 11.44], [-2.34, 2.72, 11.4], [-7.09, -2.72, 11.4], [-1.18, 2.04, 13.57], [-5.91, -0.69, 13.57], [-3.52, 0.69, 13.57], [-3.53, 2.04, 15.74], [-1.16, 0.69, 15.74], [-8.26, -0.69, 15.74], [-4.71, 0.0, 17.9], [-2.37, 1.35, 17.9], [-7.05, -1.35, 17.9], [-2.36, 0.0, 20.07], [-2.34, 2.73, 20.07], [-7.08, -2.73, 20.07], [-1.18, 2.04, 22.24], [-5.91, -0.69, 22.24], [-3.52, 0.69, 22.24], [-3.54, 2.04, 24.38], [-1.18, 0.7, 24.41], [-8.27, -0.69, 24.39], [-4.71, 0.02, 26.55], [-2.39, 1.36, 26.62], [-7.07, -1.38, 26.55], [-2.25, -0.03, 28.68], [-2.34, 2.84, 28.9], [-7.14, -2.72, 28.85], [-5.89, -2.04, 7.16], [-5.85, 0.66, 6.94], [-3.57, -0.66, 6.94], [-2.36, 4.08, 9.3], [-7.08, 1.34, 9.21], [-2.36, -1.34, 9.21], [-7.07, 0.0, 11.44], [-4.69, -1.36, 11.4], [-4.73, 1.36, 11.4], [-3.53, -2.04, 13.57], [-1.19, -0.69, 13.57], [-5.87, -3.39, 13.57], [-5.89, -2.04, 15.74], [-5.87, 0.69, 15.74], [-3.55, -0.69, 15.74], [0.0, 0.0, 17.9], [-4.73, -2.73, 17.9], [-2.34, -1.35, 17.9], [-7.07, 0.0, 20.07], [-4.69, -1.35, 20.07], [-4.73, 1.35, 20.07], [-3.53, -2.04, 22.24], [-3.55, 3.39, 22.24], [-8.23, 0.69, 22.24], [-5.88, -2.04, 24.37], [-5.86, 0.69, 24.4], [-3.54, -0.7, 24.42], [-9.42, 0.0, 26.5], [-4.74, -2.72, 26.53], [-4.67, 2.68, 26.6], [-7.11, 0.02, 28.62], [-4.87, -1.32, 28.72], [-4.89, 1.42, 28.97], [-7.16, -3.75, 53.54], [-6.64, -1.25, 53.46], [-4.73, -1.75, 52.03], [-8.5, -1.32, 51.84], [-7.82, 0.6, 50.45], [-5.16, -0.02, 50.05], [-0.97, 0.97, 49.79], [-4.35, 2.54, 49.5], [-2.47, 2.28, 47.98], [-3.87, -1.29, 47.98], [-3.17, 0.5, 46.46], [-0.52, -0.0, 46.0], [-5.8, 1.0, 46.0], [-6.7, -1.54, 45.58], [-4.82, -1.8, 44.05], [-8.58, -1.29, 44.04], [-7.88, 0.5, 42.52], [-5.23, -0.0, 42.06], [-1.09, 1.0, 42.06], [-4.35, 2.54, 41.64], [-2.47, 2.28, 40.11], [-3.87, -1.29, 40.1], [-3.17, 0.5, 38.58], [-0.52, -0.0, 38.12], [-5.8, 1.0, 38.12], [-6.7, -1.54, 37.7], [-4.82, -1.8, 36.17], [-8.58, -1.29, 36.16], [-7.87, 0.5, 34.66], [-5.16, 0.13, 34.33], [-1.06, 1.08, 34.06], [-4.23, 2.58, 33.74], [-2.41, 2.32, 32.12], [-3.91, -1.22, 32.41], [-3.29, 0.49, 30.78], [-7.03, 0.6, 31.16]], "relaxed_positions_A": [[-3.54, 2.04, 7.16], [-1.14, 0.66, 6.94], [-8.28, -0.66, 6.94], [-4.71, -0.0, 9.3], [-2.36, 1.34, 9.21], [-7.07, -1.34, 9.21], [-2.36, 0.0, 11.44], [-2.34, 2.72, 11.4], [-7.09, -2.72, 11.4], [-1.18, 2.04, 13.57], [-5.91, -0.69, 13.57], [-3.52, 0.69, 13.57], [-3.53, 2.04, 15.74], [-1.16, 0.69, 15.74], [-8.26, -0.69, 15.74], [-4.71, 0.0, 17.9], [-2.37, 1.35, 17.9], [-7.05, -1.35, 17.9], [-2.36, 0.0, 20.07], [-2.34, 2.73, 20.07], [-7.08, -2.73, 20.07], [-1.18, 2.04, 22.24], [-5.91, -0.69, 22.24], [-3.52, 0.69, 22.24], [-3.54, 2.04, 24.4], [-1.17, 0.69, 24.41], [-8.26, -0.69, 24.4], [-4.7, 0.02, 26.59], [-2.35, 1.38, 26.6], [-7.06, -1.38, 26.57], [-2.28, 0.0, 28.72], [-2.33, 2.82, 28.87], [-7.12, -2.75, 28.87], [-5.89, -2.04, 7.16], [-5.85, 0.66, 6.94], [-3.57, -0.66, 6.94], [-2.36, 4.08, 9.3], [-7.08, 1.34, 9.21], [-2.36, -1.34, 9.21], [-7.07, 0.0, 11.44], [-4.69, -1.36, 11.4], [-4.73, 1.36, 11.4], [-3.53, -2.04, 13.57], [-1.19, -0.69, 13.57], [-5.87, -3.39, 13.57], [-5.89, -2.04, 15.74], [-5.87, 0.69, 15.74], [-3.55, -0.69, 15.74], [0.0, 0.0, 17.9], [-4.73, -2.73, 17.9], [-2.34, -1.35, 17.9], [-7.07, 0.0, 20.07], [-4.69, -1.35, 20.07], [-4.73, 1.35, 20.07], [-3.53, -2.04, 22.24], [-3.55, 3.39, 22.24], [-8.23, 0.69, 22.24], [-5.88, -2.04, 24.4], [-5.86, 0.68, 24.4], [-3.54, -0.69, 24.42], [-9.42, 0.0, 26.55], [-4.72, -2.71, 26.55], [-4.66, 2.7, 26.6], [-7.11, 0.02, 28.65], [-4.86, -1.32, 28.76], [-4.88, 1.4, 28.91], [-7.18, -3.76, 53.57], [-6.67, -1.25, 53.5], [-4.75, -1.75, 52.06], [-8.52, -1.32, 51.88], [-7.84, 0.59, 50.48], [-5.18, -0.02, 50.08], [-0.99, 0.97, 49.82], [-4.37, 2.53, 49.53], [-2.49, 2.28, 48.02], [-3.89, -1.29, 48.01], [-3.19, 0.49, 46.49], [-0.54, -0.01, 46.03], [-5.82, 0.99, 46.03], [-6.72, -1.55, 45.61], [-4.84, -1.8, 44.08], [-8.6, -1.29, 44.07], [-7.9, 0.49, 42.55], [-5.25, -0.01, 42.09], [-1.11, 0.99, 42.09], [-4.37, 2.54, 41.67], [-2.49, 2.28, 40.14], [-3.89, -1.29, 40.14], [-3.19, 0.49, 38.62], [-0.54, -0.01, 38.15], [-5.82, 0.99, 38.15], [-6.72, -1.55, 37.73], [-4.84, -1.8, 36.2], [-8.6, -1.29, 36.2], [-7.9, 0.5, 34.68], [-5.22, 0.1, 34.35], [-1.09, 1.08, 34.09], [-4.27, 2.58, 33.84], [-2.46, 2.36, 32.18], [-3.93, -1.25, 32.45], [-3.28, 0.48, 30.86], [-6.96, 0.51, 31.24]], "largest_force_eV_per_A": 0.051}, "notes_on_the_results": {"warnings": ["Alone, the slab of RuGa₂ has states deep in its gap, as a face that isn't fully reconstructed does. Its bare levels, the dipole and the work may therefore be far from a real surface's, and so may the line-up where the crystals hardly bond.", "CdAs₂'s bare levels, and so the dipole, are those of its partly filled plane, and may be far from a real surface's. So may the line-up, where the crystals hardly bond.", "In r²SCAN's narrower gaps the two crystals' bands overlap, so charge that passes between them may make the offsets too small.", "The joined cell has rearranged, moving an atom of Cd in CdAs₂ by 1.6 Å, and another search could end elsewhere.", "The crystals have begun to react or mix, and the values include that. These atoms have lost at least half of their shortest bonds to their own crystal, and are bonded to the other: 1 Cd of CdAs₂ (from As to Ru)."]}, "run_times": ["structure search with the learned potential PET-MAD and D3 (102 atoms): 100 s on 16 vCPUs (Intel Xeon).", "r²SCAN+rVV10 potentials and edges of a bulk crystal in our DFT code, 2 runs (6 atoms): 5 to 7 s each on 16 vCPUs (AMD EPYC).", "HSE06 band edges of a bulk crystal in our DFT code, 2 runs (6 atoms): 21 to 24 s each on 16 vCPUs (AMD EPYC).", "r²SCAN+rVV10 relaxation of a slab in our DFT code, 3 runs (36 to 102 atoms): 75 to 568 s each on 16 vCPUs (Intel Xeon).", "r²SCAN+rVV10 single point of a slab in our DFT code, 3 runs (36 to 102 atoms): 90 to 496 s each on 16 vCPUs (Intel Xeon)."]}